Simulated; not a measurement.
{"formula": "MnNi9In2", "space_group": "P4/mmm", "property": "Bader charges", "method": {"name": "r²SCAN, with Bader's analysis of the density", "program": "our DFT code", "known_error": "In our tests on over 100 crystals, our DFT code's and VASP's mean charges of an element differed by 0.01 e in the median, and by about 0.3 e at most, in perchlorates, where our DFT code's match a calculation with all the electrons."}, "notes": ["A Bader charge is not an oxidation state: in a salt it's usually smaller, and in an alloy it also counts how the atoms share the space.", "Our own script averages the atoms' charges, and gives any maximum of the density on a bond between two like atoms of a non-metal or metalloid to those atoms.", "Electrons between the atoms, as in an electride, count as an atom's unless the density has a maximum there.", "The remaining notes are on the crystal's structure and ground state.", "r²SCAN can give a metal moments that are too large, or that the real one lacks, and can choose the wrong order."], "values": {"mean_charges_e": {"Mn": 0.68, "Ni": -0.19, "In": 0.53}, "mean_basin_volumes_Å3": {"Mn": 10.2, "Ni": 12.0, "In": 14.0}}, "structure": {"cell": {"a": 3.659, "c": 10.89}, "sites": [["Mn", "1a", 0, 0, 0], ["Ni", "1c", 0.5, 0.5, 0], ["Ni", "2e", 0, 0.5, 0.5], ["Ni", "2h", 0.5, 0.5, 0.3294], ["Ni", "4i", 0, 0.5, 0.1554], ["In", "2g", 0, 0, 0.3281]], "relaxed_in": "r²SCAN", "starting_structure": "a guess, made by putting other elements into a known structure and scaling its cell"}, "ground_state": {"method": "r²SCAN", "program": "our DFT code", "energy_above_hull_meV_per_atom": 57, "magnetic_order": "ferromagnetic"}, "run_times": {"this_property": ["Our DFT code, r²SCAN single point with Bader charges (12 atoms, 588 k-points, spin-polarised): 28 s on 16 vCPUs (AMD EPYC)."]}}